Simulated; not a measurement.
{"formula": "HfTa(AsO4)3", "space_group": "R3c", "property": "phonon spectrum", "method": {"name": "harmonic phonons by finite displacements in r²SCAN", "program": "Our DFT code for the forces and phonopy 4.13 for the interpolation, with our own scripts for the force constants and sums", "known_error": "In our tests of r²SCAN, 11 of 136 crystals with a measured structure had an imaginary mode, and in 7 crystals whose lowest mode was at 20i to 73i cm⁻¹, VASP's lay within 9 cm⁻¹ of it."}, "notes": ["The force constants are from frozen waves at 4 distinct wavevectors, on a superlattice that is at least 18 Å across.", "The LO–TO splitting is from Born charges and ε∞ found by perturbation theory in our DFT code with r²SCAN.", "The zone's boundary is listed only where a wave doubles the cell.", "The dispersion's lines are in the reciprocal axes of the conventional cell, and run from Γ up to the wave that doubles the primitive cell. A point with * is interpolated, which is least sure for the lowest branches, and can make a real mode imaginary. At ζ = 0 the longitudinal modes have their shift for that direction. Only the lowest and the highest modes are listed, and … stands for the rest.", "A negative frequency is an imaginary one.", "Wavevectors q are in the reciprocal axes of the conventional cell.", "The values leave out spin–orbit coupling.", "The remaining notes are on the crystal's structure and ground state.", "In a wide-gap oxide of Ti, V, Nb, Ta, Mo or W, the gap in r²SCAN is typically 0 to 15% below the measured edge of absorption, by our tests."], "caution": "Some of these results are doubtful; see the notes after them.", "values": {"has_imaginary_modes": true, "most_imaginary_frequency_cm-1": -22, "most_imaginary_at": "q = (1/2, 0, 1/2)", "highest_frequency_cm-1": 1068, "optical_frequencies_at_gamma_cm-1": [-22, -22, -18, 87, 87, 87, 91, 91, 94, 94, 102, 104, 116, 116, 121, 127, 127, 142, 153, 159, 159, 167, 179, 192, 192, 204, 204, 210, 213, 213, 217, 218, 218, 244, 244, 248, 252, 264, 264, 267, 267, 278, 297, 297, 310, 310, 321, 326, 326, 338, 339, 339, 355, 355, 359, 363, 363, 363, 372, 373, 373, 377, 380, 384, 384, 404, 409, 409, 417, 454, 459, 459, 484, 484, 490, 772, 772, 778, 816, 816, 839, 839, 842, 862, 862, 892, 894, 894, 913, 913, 982, 983, 983, 990, 990, 1021, 1041, 1053, 1068], "frequencies_at_zone_boundary_cm-1": {"q = (1/2, 0, 1/2)": [-22, -22, 38, 38, 53, 53, 71, 71, 80, 80, 86, 86, 106, 106, 113, 113, 128, 128, 133, 133, 140, 140, 164, 164, 175, 175, 181, 181, 195, 195, 206, 206, 213, 213, 228, 228, 248, 248, 257, 257, 266, 266, 275, 275, 280, 280, 310, 310, 317, 317, 326, 326, 338, 338, 350, 350, 355, 355, 364, 364, 376, 376, 382, 382, 386, 386, 392, 392, 401, 401, 412, 412, 463, 463, 469, 469, 489, 489, 789, 789, 795, 795, 821, 821, 854, 854, 864, 864, 900, 900, 905, 905, 981, 981, 988, 988, 996, 996, 1036, 1036, 1060, 1060], "q = (0, 1/2, 1)": [29, 34, 40, 48, 53, 56, 66, 69, 70, 72, 76, 82, 84, 88, 92, 110, 114, 123, 124, 129, 153, 169, 175, 176, 179, 182, 185, 188, 196, 198, 205, 206, 209, 214, 219, 222, 247, 251, 252, 264, 265, 265, 267, 269, 272, 297, 306, 310, 311, 316, 323, 325, 335, 339, 342, 353, 355, 359, 360, 371, 371, 376, 376, 378, 382, 392, 392, 396, 399, 400, 410, 413, 459, 465, 470, 478, 486, 487, 772, 774, 776, 816, 835, 841, 844, 849, 868, 872, 893, 894, 895, 912, 983, 983, 988, 989, 991, 995, 1033, 1039, 1059, 1062], "q = (0, 0, 3/2)": [40, 40, 58, 58, 58, 58, 72, 72, 72, 72, 91, 91, 109, 109, 109, 109, 114, 114, 143, 143, 144, 144, 144, 144, 166, 166, 190, 190, 190, 190, 215, 215, 215, 215, 232, 232, 253, 253, 256, 256, 256, 256, 277, 277, 277, 277, 316, 316, 316, 316, 326, 326, 353, 353, 353, 353, 355, 355, 367, 367, 374, 374, 374, 374, 384, 384, 393, 393, 393, 393, 410, 410, 474, 474, 474, 474, 480, 480, 790, 790, 790, 790, 835, 835, 854, 854, 854, 854, 903, 903, 903, 903, 987, 987, 987, 987, 990, 990, 1034, 1034, 1062, 1062]}, "dispersion_cm-1": {"(ζ, 0, 0)": {"ζ = 0": [-22, -22, -18, 0, 0, 0, 87, 87, 87, 91, 91, 94, 95, 102, 104, 116, 119, "…", 1016, 1021, 1041, 1053, 1068], "ζ = 3/4*": [14, 17, 41, 44, 55, 58, 68, 69, 80, 85, 87, 91, 92, 103, 106, "…", 996, 1032, 1038, 1060, 1063], "ζ = 3/2": [29, 34, 40, 48, 53, 56, 66, 69, 70, 72, 76, 82, 84, 88, 92, "…", 995, 1033, 1039, 1059, 1062]}, "(ζ, ζ, 0)": {"ζ = 0": [-22, -22, -18, 0, 0, 0, 87, 87, 87, 91, 91, 94, 95, 102, 104, 116, 119, "…", 1016, 1021, 1041, 1053, 1068], "ζ = 1/3*": [-6, 23, 35, 47, 49, 52, 58, 66, 74, 78, 80, 84, 93, 98, 107, "…", 995, 1036, 1037, 1060, 1061], "ζ = 1/2": [29, 34, 40, 48, 53, 56, 66, 69, 70, 72, 76, 82, 84, 88, 92, "…", 995, 1033, 1039, 1059, 1062]}, "(0, 0, ζ)": {"ζ = 0": [-22, -22, -18, 0, 0, 0, 87, 87, 87, 91, 91, 94, 94, 103, 104, 116, 116, 122, 127, 127, 142, 153, 159, 159, "…", 997, 1022, 1041, 1058, 1068], "ζ = 3/4*": [21, 24, 24, 34, 42, 42, 76, 76, 84, 92, 92, 98, 98, 100, 101, 112, 112, 130, 135, 137, 137, 152, 152, "…", 994, 1026, 1040, 1059, 1066], "ζ = 3/2": [40, 40, 58, 58, 58, 58, 72, 72, 72, 72, 91, 91, 109, 109, 109, 109, 114, 114, 143, 143, 144, 144, 144, 144, 166, 166, 190, 190, 190, 190, 215, 215, 215, 215, 232, 232, 253, 253, 256, 256, 256, 256, 277, 277, 277, 277, "…", 903, 903, 903, 903, 987, 987, 987, 987, 990, 990, 1034, 1034, 1062, 1062]}}, "density_of_states": {"bin_width_cm-1": 100, "percent_of_modes": [13, 16, 16, 22, 9, 0, 0, 3, 9, 8, 4], "percent_imaginary": 0.6}, "mean_frequency_cm-1": null, "zero_point_energy_meV_per_atom": null, "vibrational_entropy_J_per_K_mol_atoms": null, "isochoric_heat_capacity_J_per_K_mol_atoms": null}, "structure": {"cell": {"a": 9.027, "c": 23.809}, "sites": [["Hf", "6a", 0, 0, 0.0026], ["Ta", "6a", 0, 0, 0.2151], ["As", "18b", 0.0588, 0.3837, 0.2764], ["O", "18b", 0.0431, 0.2002, 0.5542], ["O", "18b", 0.0507, 0.196, 0.2624], ["O", "18b", 0.152, 0.469, 0.6232], ["O", "18b", 0.1899, 0.4666, 0.3326]], "relaxed_in": "r²SCAN", "starting_structure": "a guess, made by putting other elements into another crystal's structure, and relaxing or resizing it with learned potentials"}, "ground_state": {"method": "r²SCAN", "program": "our DFT code", "energy_above_hull_meV_per_atom": 0, "magnetic_order": "none"}, "notes_on_the_results": {"notes": ["There are imaginary modes at 2 of the 4 wavevectors that were calculated. The lowest calculated mode is 22i cm⁻¹ at q = (1/2, 0, 1/2). It has 67% of its kinetic energy on O and 24% on As. O moves furthest. So the crystal would probably distort at 0 K, unless zero-point motion prevents it. Heat can make such a structure stable, which harmonic phonons can't show.", "The optical frequencies at Γ are without the shift of the longitudinal modes, which takes none above the highest.", "The sums over the modes don't count as values, since they need every mode to be real. With every imaginary mode, which is 0.6% of all, taken as a real one of the same size, the sums over the zone give a mean frequency of 407 cm⁻¹, a zero-point energy of 75.7 meV per atom, and at 298 K an entropy of 21.3 and a heat capacity of 18.0 J/(K·mol of atoms). The lowest gap in the spectrum runs from 238 to 244 cm⁻¹."]}, "run_times": {"this_property": ["Our DFT code, r²SCAN single point (34 atoms, 32 k-points): 37 s on 4 vCPUs (AMD EPYC).", "Our DFT code, r²SCAN single point, 153 runs: from 13 s (34 atoms, 32 k-points) to 80 s (68 atoms, 16 k-points) on 16 vCPUs, summing to 77 min.", "Our DFT code, r²SCAN DFPT permittivity and Born charges with their ground state (34 atoms, 16 k-points, further k-points of its own for the field's response): 29 s on 16 vCPUs (AMD EPYC).", "phonopy, phonon spectrum and thermal properties from given force constants (34 atoms): 9 s on 4 vCPUs (AMD EPYC).", "phonopy, phonon density of states from given force constants (34 atoms): 4 s on 4 vCPUs (AMD EPYC).", "phonopy, phonon dispersion from given force constants (34 atoms): 2 s on 4 vCPUs (AMD EPYC).", "Together these used 21 vCPU-hours."]}}